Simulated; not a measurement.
{"formula": "Cs3PCl6", "space_group": "P2_1/c", "property": "orbital make-up of the electronic states", "method": {"name": "r²SCAN+rVV10, with Löwdin's projections of the states", "program": "our DFT code", "known_error": "In our tests on 61 crystals, our DFT code and VASP agreed within 0.05 eV on a centre and 1 point on a share nine times in ten, but another choice of orbitals often changes a share by 10 to 60% of itself, and typically moves a centre by 0.1 eV, or by 0.3 for an early metal's d and 0.7 for a metal's p."}, "notes": ["Our DFT code projects the states on free atoms' orbitals, made orthogonal by Löwdin's method, and our own script averages over energy, so counts and shares are approximate.", "A shell's centre is the mean energy of the middle 80% of its filled states, over all its element's atoms, and its marks are the means around their 10% and 90% points. Its count includes its share of the bonds, so a formally empty shell has one too.", "Energies are from the valence-band top, and states are counted down to −17 eV. A shell may have gaps between its marks, so its centre is a mean and needn't be a level. Weight in a distant band can pull a mark far out, and the centre too.", "The shares of the highest filled and the lowest empty state are means over any states that are degenerate with them. Those within 0.3 eV can differ, since a flatter band nearby can outweigh that state.", "The rest of the states lies in shells that aren't named, such as most elements' outer s, or in no orbital, as between the atoms. Most metals' empty p shells aren't projected on, so their neighbours' counts and shares take in part of that weight.", "The empty d shell of Cs isn't projected on, so the other atoms' shares take in part of that weight.", "These states are calculated without spin–orbit coupling, which would split Cs 5p.", "The remaining notes are on the crystal's structure and ground state.", "The gap of a halide in r²SCAN+rVV10 is typically 25 to 35% too narrow, by our tests."], "values": {"filled_shells": {"Cs 5p": {"electrons_per_atom": 6.0, "centre_eV": -7.33, "lower_mark_eV": -7.5, "upper_mark_eV": -7.0}, "P 3p": {"electrons_per_atom": 2.3, "centre_eV": null, "lower_mark_eV": null, "upper_mark_eV": -4.5}, "Cl 3p": {"electrons_per_atom": 5.6, "centre_eV": -2.26, "lower_mark_eV": -4.4, "upper_mark_eV": -1.3}}, "shares_within_0.3_eV_of_the_valence_band_top_percent": {"Cl 3p": 72, "the rest": 28}, "shares_within_0.3_eV_of_the_conduction_band_bottom_percent": {"P 3p": 53, "Cl 3p": 28, "the rest": 19}, "shares_of_the_highest_filled_state_percent": {"Cl 3p": 72, "the rest": 28}, "shares_of_the_lowest_empty_state_percent": {"P 3p": 49, "Cl 3p": 24, "the rest": 27}}, "structure": {"cell": {"a": 7.503, "b": 8.14, "c": 13.471, "beta": 123.97}, "sites": [["Cs", "2a", 0, 0, 0], ["Cs", "4e", 0.2773, 0.067, 0.7529], ["P", "2d", 0.5, 0, 0.5], ["Cl", "4e", 0.2188, 0.0197, 0.2888], ["Cl", "4e", 0.2586, 0.6537, 0.0315], ["Cl", "4e", 0.386, 0.2422, 0.0394]], "relaxed_in": "r²SCAN+rVV10", "starting_structure": "a guess, made by putting other elements into a known structure and scaling its cell"}, "ground_state": {"method": "r²SCAN+rVV10", "program": "our DFT code", "energy_above_hull_meV_per_atom": 88, "magnetic_order": "none"}, "notes_on_the_results": {"notes": ["Part of P 3p lies far down, among the s bands, which pull its lower mark down to −14.8 eV, and can pull its centre too, which comes out at −5.75 eV, so neither is given as a value.", "The highest energy at which Cs 5p holds most of the states is −7.13 eV, and the next band begins 2.40 eV above that."]}, "run_times": {"this_property": ["Our DFT code, r²SCAN+rVV10 single point with density of states (20 atoms, 36 k-points, 280-point k-mesh for the density of states): 73 s on 16 vCPUs (Intel Xeon)."]}}